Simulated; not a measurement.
{"formula": "Ca2HfS4", "space_group": "Cmmm", "property": "orbital make-up of the electronic states", "method": {"name": "r²SCAN, with Löwdin's projections of the states", "program": "our DFT code", "known_error": "In our tests on 61 crystals, our DFT code and VASP agreed within 0.05 eV on a centre and 1 point on a share nine times in ten, but another choice of orbitals often changes a share by 10 to 60% of itself, and typically moves a centre by 0.1 eV, or by 0.3 for an early metal's d and 0.7 for a metal's p."}, "notes": ["Our DFT code projects the states on free atoms' orbitals, made orthogonal by Löwdin's method, and our own script averages over energy, so counts and shares are approximate.", "A shell's centre is the mean energy of the middle 80% of its filled states, over all its element's atoms, and its marks are the means around their 10% and 90% points. Its count includes its share of the bonds, so a formally empty shell has one too.", "Energies are from the valence-band top, and states are counted down to −17 eV. A shell may have gaps between its marks, so its centre is a mean and needn't be a level. Weight in a distant band can pull a mark far out, and the centre too.", "The shares of the highest filled and the lowest empty state are means over any states that are degenerate with them. Those within 0.3 eV can differ, since a flatter band nearby can outweigh that state.", "The rest of the states lies in shells that aren't named, such as most elements' outer s, or in no orbital, as between the atoms. Most metals' empty p shells aren't projected on, so their neighbours' counts and shares take in part of that weight.", "The empty d shell of Ca is projected on for the shares, and not for the counts.", "The d shell of Ca is wide enough to take in part of the neighbours' states, so its weight in the filled states can be too high.", "These states are calculated without spin–orbit coupling, which would split Hf 5d.", "The remaining notes are on the crystal's structure and ground state.", "The gap in r²SCAN is typically 20 to 30% too narrow, by our tests."], "structure": {"cell": {"a": 8.13, "b": 11.184, "c": 3.828}, "sites": [["Ca", "4e", 0.25, 0.25, 0], ["Hf", "2c", 0.5, 0, 0.5], ["S", "4g", 0.286, 0, 0], ["S", "4j", 0, 0.2713, 0.5]], "relaxed_in": "r²SCAN", "starting_structure": "a guess, made by putting other elements into another crystal's structure, and relaxing or resizing it with learned potentials"}, "values": {"filled_shells": {"Hf 5d": {"electrons_per_atom": 2.5, "centre_eV": null, "lower_mark_eV": null, "upper_mark_eV": -1.6}, "S 3p": {"electrons_per_atom": 5.1, "centre_eV": -1.83, "lower_mark_eV": -3.2, "upper_mark_eV": -0.6}}, "shares_within_0.3_eV_of_the_valence_band_top_percent": {"S 3p": 96, "Ca 3d": 2, "Hf 5d": 1, "the rest": 2}, "shares_within_0.3_eV_of_the_conduction_band_bottom_percent": {"Hf 5d": 65, "Ca 3d": 17, "S 3p": 10, "the rest": 9}, "shares_of_the_highest_filled_state_percent": {"S 3p": 99, "the rest": 1}, "shares_of_the_lowest_empty_state_percent": {"Hf 5d": 64, "Ca 3d": 21, "S 3p": 7, "the rest": 9}}, "ground_state": {"method": "r²SCAN", "program": "our DFT code", "energy_above_hull_meV_per_atom": 4, "magnetic_order": "none"}, "notes_on_the_results": {"notes": ["Part of Hf 5d lies far down, among the s bands, which pull its lower mark down to −11.1 eV, and can pull its centre too, which comes out at −3.35 eV, so neither is given as a value."]}, "run_times": {"this_property": ["Our DFT code, r²SCAN single point with density of states, 2 runs (7 atoms, 112 k-points, 1,215-point k-mesh for the density of states): 10 s each on 16 vCPUs (AMD EPYC).", "Of these, the runs added for the analysis of the shells (methods run: r²SCAN) used 2.7 vCPU-minutes.", "Of these, the runs added for the analysis of the band edges (methods run: r²SCAN) used 2.7 vCPU-minutes.", "A calculation may also rest on runs that weren't added for it."]}}